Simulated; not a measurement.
{"formula": "Sr3ScIrO6", "space_group": "R-3c", "property": "elastic stiffness", "method": {"name": "r²SCAN, from the stresses under strains of about 1% with the atoms relaxed, at 0 K", "program": "dft", "known_error": "In our tests of r²SCAN on semiconductors and insulators without moments, the bulk modulus was typically 6% from the measured one (167 crystals), and the shear modulus 4%, mostly too high (57)."}, "notes": ["The constants are the independent ones, in Voigt's notation, with x along a and y in the plane of a and b.", "The first three moduli are a polycrystal's, as Hill's means of Reuss's and Voigt's bounds, and they give the sound speeds and the Debye temperature. The hydrostatic bulk modulus is a single crystal's, in the limit of zero pressure. The minimum conductivity is Cahill's estimate of what vibrations alone would carry in the same solid fully disordered, at high temperature, and isn't the crystal's.", "An elastically stable crystal can still have unstable vibrations.", "The values leave out spin–orbit coupling.", "The remaining notes are on the crystal's structure and ground state.", "In our tests on compounds of Rh, Ir, Pd, Pt or Au with oxygen or a halogen, the gap in r²SCAN was typically 30 to 50% narrower than HSE06's, which may itself be too wide.", "With spin–orbit coupling a gap in r²SCAN is usually too narrow, so it needn't be nearer the real one than the gap without."], "structure": {"cell": {"a": 9.674, "c": 11.141}, "sites": [["Sr", "18e", 0.3692, 0, 0.25], ["Sc", "6a", 0, 0, 0.25], ["Ir", "6b", 0, 0, 0], ["O", "36f", 0.0198, 0.1731, 0.3799]], "relaxed_in": "r²SCAN", "starting_structure": "a guess, made by putting other elements into another crystal's structure, and relaxing or resizing it with learned potentials"}, "values": {"bulk_modulus_GPa": 125, "shear_modulus_GPa": 67.4, "young_modulus_GPa": 171, "poisson_ratio": 0.27, "elastically_stable": true, "elastic_constants_GPa": {"C11": 207, "C12": 82.9, "C13": 70.8, "C33": 269, "C44": 64.9, "C14": 10.7}, "density_g_per_cm3": 6.58, "hydrostatic_bulk_modulus_GPa": 125, "bulk_modulus_bounds_GPa": [125, 126], "shear_modulus_bounds_GPa": [65.9, 68.9], "universal_anisotropy_index": 0.24, "bulk_over_shear_modulus": 1.86, "young_moduli_along_x_y_z_GPa": [163, 163, 234], "linear_compressibilities_along_x_y_z_per_TPa": [2.91, 2.91, 2.18], "longitudinal_sound_speed_km_per_s": 5.72, "transverse_sound_speed_km_per_s": 3.2, "mean_sound_speed_km_per_s": 3.56, "debye_temperature_K": 444, "minimum_lattice_thermal_conductivity_W_per_m_K": 1.2}, "ground_state": {"method": "r²SCAN", "program": "dft", "energy_above_hull_meV_per_atom": 0, "magnetic_order": "none"}, "run_times": {"this_property": ["r²SCAN relaxation in a fixed cell for the elastic constants, 5 runs (22 atoms, 80 k-points): from 10 s (1 step) to 23 s (4 steps) on 16 vCPUs (AMD EPYC), summing to 87 s."]}}